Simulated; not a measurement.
{"series": "Adsorbed atoms at the B step (close-packed, with a triangular microfacet) on fcc Co(111)", "what_changes": "the guest", "about": "These values are gathered from the members' own records, and the series may have further members that aren't given here. A pair of members is compared in the methods that have both. The methods disagree on it if two put it in opposite orders, each by more than any stated margin, and it's otherwise too close to tell if one is within that margin. Signs are counted likewise. A percentage is null where the mean size is within the margin. Agreement between methods doesn't show that they're right.", "quantities": [{"quantity": "the binding to the step, in eV", "methods_and_checks": ["Single points in VASP on PBEsol's structures, each stretched to the method's own bulk lattice, at 0 K and with no reconstruction. The method missed our check of whether guests gather at steps: r²SCAN+rVV10 matched 27 of 29 observations on our usual k-mesh, but so does always guessing steps. The cell's size is the largest numerical error that we found. In PBEsol tests of guests on Cu, Mo and Ru, terraces about 1.5 times as wide moved the binding by 0.01 to 0.12 eV, which is 5 to 40% of those over 0.1 eV. For cobalt, r²SCAN+rVV10 may be unreliable. Unlike PBEsol, RPBE and the LDA, it puts the fcc crystal below the hcp one in our runs, and its energies of steps on fcc Co(100) are 53 to 71% above PBEsol's."], "members": [{"member": "C", "note": "The single points leave forces of up to 0.43 eV/Å in r²SCAN+rVV10 and 0.50 eV/Å in RPBE, so relaxing further in those methods would change the energy more than usual. ", "r²SCAN+rVV10": 0.61, "PBEsol": 0.5, "RPBE": 0.38}, {"member": "Cl", "r²SCAN+rVV10": 0.27, "PBEsol": 0.28, "RPBE": 0.37}, {"member": "F", "r²SCAN+rVV10": 0.49, "PBEsol": 0.53, "RPBE": 0.56}, {"member": "H", "r²SCAN+rVV10": 0.02, "PBEsol": 0.04, "RPBE": 0.04}, {"member": "N", "note": "The single points leave forces of up to 0.72 eV/Å in r²SCAN+rVV10, so relaxing further in that method would change the energy more than usual. ", "r²SCAN+rVV10": 0.34, "PBEsol": 0.11, "RPBE": 0.0}, {"member": "O", "note": "The single points leave forces of up to 0.41 eV/Å in r²SCAN+rVV10, so relaxing further in that method would change the energy more than usual. ", "r²SCAN+rVV10": 0.37, "PBEsol": 0.23, "RPBE": 0.27}], "agreement": {"margin": 0.05, "all methods": {"on_each_member's_sign": {"agree": 4, "disagree": 0, "too_close_to_tell": 2}, "on_each_pair's_order": {"agree": 9, "disagree": 3, "too_close_to_tell": 3}}, "PBEsol against r²SCAN+rVV10": {"on_each_member's_sign": {"agree": 5, "disagree": 0, "too_close_to_tell": 1}, "on_each_pair's_order": {"agree": 11, "disagree": 1, "too_close_to_tell": 3}, "mean_difference": -0.0683, "mean_absolute_difference_as_percent_of_the_mean_size": 26.2, "mean_absolute_difference_in_changes_between_members_as_percent_of_their_mean_size": 53.6}, "RPBE against r²SCAN+rVV10": {"on_each_member's_sign": {"agree": 4, "disagree": 0, "too_close_to_tell": 2}, "on_each_pair's_order": {"agree": 9, "disagree": 3, "too_close_to_tell": 3}, "mean_difference": -0.08, "mean_absolute_difference_as_percent_of_the_mean_size": 41.0, "mean_absolute_difference_in_changes_between_members_as_percent_of_their_mean_size": 88.5}}}]}